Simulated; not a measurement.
{"material": "F-43m SiC(110) on F-43m BP(110)", "family": "junctions of semiconductors and insulators", "design": {"substrate": "BP", "film": "SiC", "fit": 1}, "method": "One abrupt interface between two stoichiometric slabs in vacuum, at 0 K, with the film strained to the substrate. Indices are on the axes of each space group's standard setting. Each crystal was relaxed beforehand in r²SCAN+rVV10 in VASP. The learned potential PET-MAD ranked its faces and endings, and with D3 chose the arrangement, and but for magnetic metals and some other magnets set the film's thinning and inner displacements and each slab's far face, which DFT holds as they are. r²SCAN+rVV10 in our DFT code (PAW, 480 eV, dipole correction) relaxed up to 6 Å on each side of the interface, and the same atoms of each slab alone, for up to three pairs of endings. The values are those of the pair with the highest work of separation less the cost of its two cuts, which is the potential's less what the bare slabs gain in DFT. Band edges are those of the unstrained bulk crystals in HSE06, plus any spin–orbit shift from r²SCAN in VASP, lined up by the atoms' potentials in each slab's middle, and followed to the interface along any field there.", "check_against_measurements": {"summary": "The valence offsets were compared with published measurements on 103 pairs, whatever face was measured, and the conduction offsets on 40, many of them derived from measured gaps. They were 0.91 and 0.93 eV off (root mean square). Half of the valence offsets were within 0.38 eV, but 19 missed by over 1 eV, and the worst by 3.9 eV. Sorted afterwards, those with a face that is said to be made neutral by a partly filled plane, or with a warning of a field, did no better than predicting no change, and those with a gap of over 6 eV were about 1.2 eV off. The work and the dipole are unchecked. About a fifth of the library was added after this comparison: most of its magnets, ordered alloys and semimetals, every crystal of over 24 atoms, and those with Pr, Nd or a noble gas.", "properties": {"valence offset": {"bar": "missed, with a mean error in a change of 0.92 eV, against a bar of 0.35 and 1.76 for predicting no change", "least_change_taken_as_resolved": "0.95 eV"}, "conduction offset": {"bar": "missed, with a mean error in a change of 0.70 eV, against a bar of 0.35 and 1.42 for predicting no change", "least_change_taken_as_resolved": "0.95 eV"}}}, "known_limit": "Our DFT code often warns that a k-mesh, which is shifted off Γ, lacks the crystal's symmetry. For 107 bulk crystals with that warning, the HSE06 gaps were within 0.1 eV of VASP's. Its effect on the slabs is untested.", "warnings": ["Nothing tests how far the two crystals would react in time, or whether this interface could be grown. Other faces, endings or oxygen contents can give very different values."], "caution": "Some of these results are doubtful; see the notes after them.", "substrate": {"formula": "BP", "space_group": "F-43m", "lattice_lengths_A": [4.527, 4.527, 4.527], "face": "(110)", "cells_in_the_ending": 1, "outer_planes_before_relaxing": "BP, BP at 1.6 Å", "on_the_relaxed_bare_face": "each element's outermost atom lies at a depth of 0.0 Å for P and 0.5 Å for B", "hse06_gap_eV": 1.95, "r2scan_rvv10_gap_without_spin_orbit_coupling_eV": 1.38, "spin_orbit_coupling_included": false, "bare_ionisation_energy_eV": 6.09, "bare_electron_affinity_eV": 4.14}, "film": {"formula": "SiC", "space_group": "F-43m", "lattice_lengths_A": [4.35, 4.35, 4.35], "face": "(110)", "cells_in_the_ending": 1, "outer_planes_before_relaxing": "SiC, SiC at 1.5 Å", "on_the_relaxed_bare_face": "each element's outermost atom lies at a depth of 0.0 Å for C and 0.2 Å for Si", "note": "The lattice lengths are the unstrained crystal's, and the bare levels the strained film's.", "hse06_gap_eV": 2.22, "r2scan_rvv10_gap_without_spin_orbit_coupling_eV": 1.68, "spin_orbit_coupling_included": false, "bare_ionisation_energy_eV": 7.03, "bare_electron_affinity_eV": 4.8}, "fit": "1 cell of SiC(110) on 1 of BP(110), with [1-10] along [1-10], in 14.5 Å² and 52 atoms; the film is strained by +4.1% and +4.1% in the plane and −1.0% along its normal", "values": {"valence_offset_eV": -1.66, "conduction_offset_eV": -1.39, "work_of_separation_J_per_m2": 4.86, "shortest_distance_across_A": 1.68, "interface_dipole_eV": -0.72, "alignment": "staggered (type II), with the lower conduction edge in SiC and the higher valence edge in BP"}, "standard_errors": {}, "definitions": {"valence_offset_eV": "The film's valence edge less the substrate's.", "conduction_offset_eV": "The film's conduction edge less the substrate's.", "work_of_separation_J_per_m2": "The energy to part the interface into two relaxed slabs, with the film still strained.", "shortest_distance_across_A": "The shortest distance between an atom of the substrate and one of the film.", "interface_dipole_eV": "How far joining raises the film's levels against the substrate's, from where a common vacuum level puts them."}, "search": ["the learned potential PET-MAD, with D3's dispersion, relaxed 32 placings, and has a work of separation of 5.06 J/m² for this one", "BP ends, before relaxing and in one cell of its face, in BP, BP at 1.6 Å", "SiC ends, before relaxing and in one cell of its face, in SiC, SiC at 1.5 Å"], "other_endings": [], "bonding": "shortest distance across 1.68 Å (C–B, the film's atom first); contacts within 1.17 times their covalent radii and 0.7 Å of both atoms' shortest: C–B 6.9 per nm² at 1.68 Å, Si–P 6.9 per nm² at 2.24 Å", "structure": {"cell_A": [[3.201, 0.0, 0.0], [0.0, 4.527, 0.0], [0.0, 0.0, 53.76]], "symbols": "B P B P B P B P B P B P B P B P B P B P B P B P B P B P Si C Si C Si C Si C Si C Si C Si C Si C Si C Si C Si C Si C", "substrate_atoms": 28, "positions_from_the_learned_potential_A": [[1.6, 2.03, 7.77], [0.0, 1.09, 7.3], [0.0, 0.0, 9.02], [1.6, 3.43, 9.04], [1.6, 2.26, 10.66], [0.0, 1.13, 10.64], [0.0, 0.0, 12.25], [1.6, 3.4, 12.25], [1.6, 2.26, 13.85], [0.0, 1.13, 13.85], [0.0, 0.0, 15.45], [1.6, 3.4, 15.45], [1.6, 2.26, 17.05], [0.0, 1.13, 17.05], [0.0, 0.0, 18.65], [1.6, 3.4, 18.65], [1.6, 2.26, 20.25], [0.0, 1.13, 20.25], [0.0, 0.0, 21.85], [1.6, 3.4, 21.85], [1.6, 2.26, 23.44], [0.0, 1.13, 23.46], [3.2, 4.53, 25.07], [1.6, 3.39, 25.03], [1.6, 2.27, 26.62], [3.2, 1.13, 26.68], [3.2, 0.03, 28.36], [1.6, 3.41, 28.19], [3.19, 4.05, 46.27], [1.59, 3.25, 46.46], [1.59, 2.01, 45.08], [3.19, 0.93, 45.06], [3.19, 4.27, 43.48], [1.59, 3.15, 43.5], [1.59, 2.01, 41.98], [3.2, 0.89, 41.98], [3.2, 4.27, 40.46], [1.6, 3.15, 40.46], [1.6, 2.01, 38.94], [3.2, 0.89, 38.94], [3.2, 4.27, 37.41], [1.6, 3.15, 37.41], [1.6, 2.01, 35.89], [3.2, 0.89, 35.89], [3.2, 4.27, 34.37], [1.6, 3.16, 34.37], [1.6, 2.01, 32.86], [3.2, 0.89, 32.84], [3.2, 4.27, 31.32], [1.6, 3.16, 31.35], [1.6, 1.97, 29.89], [3.2, 0.89, 29.78]], "relaxed_positions_A": [[1.6, 2.03, 7.77], [0.0, 1.09, 7.3], [0.0, 0.0, 9.02], [1.6, 3.43, 9.04], [1.6, 2.26, 10.66], [0.0, 1.13, 10.64], [0.0, 0.0, 12.25], [1.6, 3.4, 12.25], [1.6, 2.26, 13.85], [0.0, 1.13, 13.85], [0.0, 0.0, 15.45], [1.6, 3.4, 15.45], [1.6, 2.26, 17.05], [0.0, 1.13, 17.05], [0.0, 0.0, 18.65], [1.6, 3.4, 18.65], [1.6, 2.26, 20.25], [0.0, 1.13, 20.25], [0.0, 0.0, 21.85], [1.6, 3.4, 21.85], [1.6, 2.26, 23.45], [-0.0, 1.13, 23.46], [3.2, 4.53, 25.07], [1.6, 3.39, 25.04], [1.6, 2.27, 26.63], [3.2, 1.13, 26.69], [3.2, 0.03, 28.37], [1.6, 3.41, 28.2], [3.19, 4.05, 46.32], [1.6, 3.26, 46.51], [1.6, 2.01, 45.13], [3.2, 0.94, 45.12], [3.2, 4.27, 43.54], [1.59, 3.15, 43.56], [1.6, 2.02, 42.04], [3.2, 0.9, 42.04], [3.2, 4.28, 40.51], [1.6, 3.16, 40.51], [1.6, 2.01, 38.99], [3.2, 0.9, 38.99], [3.2, 4.28, 37.47], [1.6, 3.16, 37.47], [1.6, 2.01, 35.95], [3.2, 0.9, 35.95], [3.2, 4.28, 34.42], [1.6, 3.16, 34.42], [1.6, 2.01, 32.91], [3.2, 0.89, 32.89], [3.2, 4.27, 31.35], [1.6, 3.16, 31.39], [1.6, 1.96, 29.92], [3.2, 0.89, 29.81]], "largest_force_eV_per_A": 0.015}, "notes_on_the_results": {"warnings": ["Alone, the slab of SiC has states deep in its gap, as a face that isn't fully reconstructed does. Its bare levels, the dipole and the work may therefore be far from a real surface's, and so may the line-up where the crystals hardly bond."]}, "run_times": ["structure search with the learned potential PET-MAD and D3 (52 atoms): 149 s on 16 vCPUs (Intel Xeon).", "r²SCAN+rVV10 potentials and edges of a bulk crystal in our DFT code, 2 runs (2 atoms): 6 s each on 16 vCPUs (Intel Xeon).", "HSE06 band edges of a bulk crystal in our DFT code, 2 runs (2 atoms): 7 to 8 s each on 16 vCPUs (Intel Xeon).", "r²SCAN+rVV10 relaxation of a slab in our DFT code, 3 runs (24 to 52 atoms): 18 to 76 s each on 16 vCPUs (AMD EPYC, Intel Xeon).", "r²SCAN+rVV10 single point of a slab in our DFT code, 3 runs (24 to 52 atoms): 12 to 40 s each on 16 vCPUs (AMD EPYC, Intel Xeon)."]}